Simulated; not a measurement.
{"material": "P6₃/mmc Re(10-11) on P4₂/mbc SeO₂(100)", "family": "metals on semiconductors and insulators", "design": {"substrate": "SeO2", "film": "Re", "fit": 1}, "method": "One abrupt interface between two stoichiometric slabs in vacuum, at 0 K, with the film strained to the substrate. Indices are on the axes of each space group's standard setting. Each crystal was relaxed beforehand in r²SCAN+rVV10 in VASP. The learned potential PET-MAD ranked its faces and endings, and with D3 chose the arrangement, and but for magnetic metals and some other magnets set the film's thinning and inner displacements and each slab's far face, which DFT holds as they are. r²SCAN+rVV10 in our DFT code (PAW, 480 eV, dipole correction) relaxed up to 6 Å on each side of the interface, and the same atoms of each slab alone, for up to three pairs of endings. The values are those of the pair with the highest work of separation less the cost of its two cuts, which is the potential's less what the bare slabs gain in DFT. Band edges are those of the unstrained bulk crystals in HSE06, plus any spin–orbit shift from r²SCAN in VASP, lined up by the atoms' potentials in each slab's middle, and followed to the interface along any field there.", "check_against_measurements": {"summary": "The barriers were compared with published measurements on 249 pairs, whatever face was measured and with a pair's two barriers related by its measured gap, and were 0.45 eV off for electrons and 0.53 for holes (root mean square), with the largest misses on wide gaps. Their differences between two substrates under one metal beat predicting none, though for electrons only narrowly without the gaps of over 5 eV, but those between two metals on one substrate didn't: they were 0.44 eV off against 0.38, though 70% of those measured at 0.2 eV or more had the right sign. The works were compared with those of 62 pairs, mostly from liquid drops on ceramics or glass and then raised by 28% (the median by which the solid metals' calculated surface energies exceed their liquids' measured surface tensions), and were 0.76 J/m² too high on average, most of all on nitrides, SiC and diamond, and their differences were worse than predicting none (1.04 against 0.54 J/m²). The dipole is unchecked. Where two metals' barriers were calculated to differ by 0.65 eV or more, the measured difference was typically a third of that, so a ranking of metals is the calculation's, and may not hold in real contacts. The 25 electron barriers that were calculated at 0.6 eV or less, with 1.5 eV or more for holes, were 0.5 eV too low on average. About a fifth of the library was added after this comparison: most of its magnets, ordered alloys and semimetals, every crystal of over 24 atoms, and those with Pr, Nd or a noble gas. Eleven electron barriers with those metals, seven of them Cr's, were then 0.77 eV off, or 0.43 without Cr on BN, which was 2.2 eV too low. Three more were stopped unfinished.", "properties": {"electron barrier": {"bar": "missed, with an error in a change of substrate of 0.63 eV, against a bar of 0.40 and 1.31 for predicting no change", "least_change_taken_as_resolved": "0.65 eV"}, "hole barrier": {"bar": "missed, with an error in a change of substrate of 0.80 eV, against a bar of 0.40 and 1.71 for predicting no change", "least_change_taken_as_resolved": "0.8 eV"}}, "failed": {"a barrier's change between two metals on one substrate": "an error of 0.44 eV, against a bar of 0.40 and 0.38 for predicting no change", "work of separation": "an error in a change of 1.04 J/m², against a bar of 0.45 and 0.54 for predicting no change"}}, "known_limit": "Against measurements of liquid metals on crystals with a gap, this method's works of separation did worse than predicting no change. They are those of ideal, clean faces, and can be many times the measured ones, above all on diamond, SiC and nitrides.", "warnings": ["Nothing tests how far the two crystals would react in time, or whether this interface could be grown. Other faces, endings or oxygen contents can give very different values."], "caution": "Some of these results are doubtful; see the notes after them.", "substrate": {"formula": "SeO2", "space_group": "P4_2/mbc", "lattice_lengths_A": [8.244, 8.244, 5.059], "face": "(100)", "cells_in_the_ending": 1, "outer_planes_before_relaxing": "O, SeO₂ at 1.6 Å, SeO at 2.1 Å, SeO at 3.1 Å", "on_the_relaxed_bare_face": "each element's outermost atom lies at a depth of 0.0 Å for O and 1.6 Å for Se", "hse06_gap_eV": 5.02, "r2scan_rvv10_gap_without_spin_orbit_coupling_eV": 4.0, "spin_orbit_coupling_included": true, "bare_ionisation_energy_eV": 9.13, "bare_electron_affinity_eV": 4.11}, "film": {"formula": "Re", "space_group": "P6_3/mmc", "lattice_lengths_A": [2.751, 2.751, 4.448], "face": "(10-11)", "cells_in_the_ending": 1, "outer_planes_before_relaxing": "Re, Re at 0.4 Å, Re at 2.1 Å, Re at 2.5 Å", "note": "The lattice lengths are the unstrained crystal's, and the bare levels the strained film's.", "bare_work_function_eV": 5.1}, "fit": "6 cells of Re(10-11) on 2 of SeO₂(100), with [1-210] along [010], in 83.4 Å² and 192 atoms; the film is strained by +0.3% and −0.1% in the plane and +0.1% along its normal", "values": {"electron_barrier_eV": 1.98, "hole_barrier_eV": 3.03, "work_of_separation_J_per_m2": 3.82, "shortest_distance_across_A": 1.9, "interface_dipole_eV": -0.99}, "standard_errors": {}, "definitions": {"electron_barrier_eV": "The substrate's conduction edge less the Fermi level.", "hole_barrier_eV": "The Fermi level less the substrate's valence edge.", "work_of_separation_J_per_m2": "The energy to part the interface into two relaxed slabs, with the film still strained.", "shortest_distance_across_A": "The shortest distance between an atom of the substrate and one of the film.", "interface_dipole_eV": "How far joining raises the film's levels against the substrate's, from where a common vacuum level puts them."}, "search": ["the learned potential PET-MAD, with D3's dispersion, relaxed 32 placings, and has a work of separation of 3.83 J/m² for this one", "SeO₂ ends, before relaxing and in one cell of its face, in O, SeO₂ at 1.6 Å, SeO at 2.1 Å, SeO at 3.1 Å", "Re ends, before relaxing and in one cell of its face, in Re, Re at 0.4 Å, Re at 2.1 Å, Re at 2.5 Å"], "other_endings": [], "bonding": "shortest distance across 1.90 Å (Re–O, the film's atom first); contacts within 1.17 times their covalent radii and 0.7 Å of both atoms' shortest: Re–O 19.2 per nm² at 1.90–2.19 Å, Re–Se 7.2 per nm² at 2.34–2.64 Å", "structure": {"cell_A": [[0.0, 8.244, 0.0], [-10.118, 0.0, 0.0], [0.0, 0.0, 48.0]], "symbols": "O Se O O O Se Se O O O Se O O Se O O O Se Se O O O Se O O Se O O O Se Se O O O Se O O Se O O O Se Se O O O Se O O Se O O O Se Se O O O Se O O Se O O O Se Se O O O Se O O Se O O O Se Se O O O Se O O Se O O O Se Se O O O Se O O Se O O O Se Se O O O Se O O Se O O O Se Se O O O Se O Re Re Re Re Re Re Re Re Re Re Re Re Re Re Re Re Re Re Re Re Re Re Re Re Re Re Re Re Re Re Re Re Re Re Re Re Re Re Re Re Re Re Re Re Re Re Re Re Re Re Re Re Re Re Re Re Re Re Re Re Re Re Re Re Re Re Re Re Re Re Re Re", "substrate_atoms": 120, "positions_from_the_learned_potential_A": [[-5.07, 2.52, 7.24], [-5.07, 2.3, 8.82], [-3.81, 0.96, 9.0], [-1.26, 0.95, 9.02], [-2.52, 3.68, 9.18], [-2.53, 5.26, 9.54], [-2.54, 1.07, 10.24], [-2.55, 7.72, 10.7], [-1.25, 5.26, 10.79], [-3.85, 5.24, 10.74], [-5.07, 6.59, 10.92], [-5.06, 1.47, 11.59], [-5.05, 6.76, 12.54], [-5.06, 1.72, 13.19], [-3.79, 3.01, 13.25], [-1.27, 3.02, 13.26], [-2.53, 0.5, 13.54], [-2.53, 7.13, 13.82], [-2.53, 3.01, 14.54], [-2.53, 4.62, 14.83], [-1.26, 7.11, 15.11], [-3.79, 7.11, 15.11], [-5.06, 5.82, 15.13], [-5.06, 2.7, 15.74], [-5.06, 5.54, 16.75], [-5.06, 2.42, 17.36], [-3.79, 1.13, 17.37], [-1.26, 1.13, 17.37], [-2.53, 3.62, 17.66], [-2.53, 5.24, 17.95], [-2.53, 1.11, 18.66], [-2.53, 7.74, 18.95], [-1.26, 5.25, 19.24], [-3.79, 5.25, 19.24], [-5.06, 6.54, 19.25], [-5.06, 1.42, 19.86], [-5.06, 6.83, 20.87], [-5.06, 1.7, 21.48], [-3.79, 2.99, 21.5], [-1.26, 2.99, 21.5], [-2.53, 0.5, 21.78], [-2.53, 7.13, 22.07], [-2.53, 3.01, 22.79], [-2.44, 4.61, 23.11], [-1.27, 7.08, 23.4], [-3.79, 7.18, 23.37], [-5.04, 5.91, 23.47], [-4.93, 2.65, 24.31], [-5.06, 5.68, 25.1], [-4.46, 2.27, 25.81], [-2.92, 1.34, 25.41], [-1.16, 8.05, 26.15], [-2.28, 4.05, 26.41], [-2.26, 5.43, 27.31], [-2.32, 2.26, 28.59], [-2.45, 7.55, 29.15], [-1.05, 5.09, 28.69], [-3.61, 5.09, 28.53], [-4.97, 7.42, 26.78], [-4.82, 7.85, 28.65], [-0.02, 2.52, 7.24], [-0.01, 2.3, 8.82], [-8.87, 0.96, 9.0], [-6.32, 0.95, 9.02], [-7.58, 3.68, 9.18], [-7.59, 5.26, 9.54], [-7.6, 1.07, 10.24], [-7.61, 7.72, 10.7], [-6.31, 5.26, 10.79], [-8.91, 5.24, 10.74], [-0.01, 6.59, 10.92], [-0.0, 1.47, 11.59], [-10.11, 6.76, 12.54], [-0.0, 1.72, 13.19], [-8.85, 3.01, 13.25], [-6.33, 3.02, 13.26], [-7.59, 0.5, 13.54], [-7.59, 7.13, 13.82], [-7.59, 3.01, 14.54], [-7.59, 4.62, 14.83], [-6.32, 7.11, 15.11], [-8.85, 7.11, 15.11], [0.0, 5.82, 15.13], [0.0, 2.7, 15.74], [0.0, 5.54, 16.75], [0.0, 2.42, 17.36], [-8.85, 1.13, 17.37], [-6.32, 1.13, 17.37], [-7.59, 3.62, 17.66], [-7.59, 5.24, 17.95], [-7.59, 1.11, 18.66], [-7.59, 7.74, 18.95], [-6.32, 5.25, 19.24], [-8.85, 5.25, 19.24], [0.0, 6.54, 19.25], [0.0, 1.42, 19.86], [0.0, 6.83, 20.87], [0.0, 1.7, 21.48], [-8.85, 2.99, 21.5], [-6.32, 2.99, 21.5], [-7.59, 0.5, 21.78], [-7.59, 7.13, 22.07], [-7.59, 3.01, 22.79], [-7.56, 4.6, 23.13], [-6.34, 7.15, 23.4], [-8.84, 7.14, 23.37], [-10.09, 5.89, 23.43], [-0.55, 1.88, 24.37], [-10.04, 5.7, 25.08], [-1.19, 1.65, 25.81], [-8.66, 0.22, 26.26], [-5.46, 0.79, 26.13], [-7.26, 3.31, 26.71], [-7.29, 4.96, 27.1], [-7.34, 1.97, 28.36], [-7.47, 7.59, 28.85], [-6.14, 5.04, 28.34], [-8.72, 5.03, 28.07], [-9.73, 7.33, 26.62], [-0.14, 7.86, 28.81], [-0.47, 3.68, 40.76], [-3.19, 3.68, 40.47], [-1.62, 5.06, 38.77], [-4.34, 5.05, 38.46], [-2.73, 3.68, 36.65], [-5.45, 3.68, 36.3], [-3.86, 5.05, 34.54], [-1.54, 3.69, 34.22], [-5.01, 3.69, 32.46], [-2.65, 5.05, 32.03], [-1.04, 3.73, 30.3], [-3.85, 3.64, 30.07], [-5.53, 5.05, 40.76], [-8.25, 5.06, 40.47], [-6.68, 6.43, 38.77], [-9.4, 6.43, 38.46], [-7.79, 5.05, 36.65], [-0.39, 5.05, 36.3], [-8.93, 6.43, 34.57], [-6.61, 5.05, 34.23], [-10.11, 5.07, 32.46], [-7.71, 6.41, 32.08], [-6.16, 5.0, 30.39], [-8.84, 5.0, 30.07], [-0.47, 0.93, 40.76], [-3.19, 0.93, 40.47], [-1.62, 2.31, 38.77], [-4.34, 2.31, 38.46], [-2.73, 0.93, 36.65], [-5.45, 0.93, 36.3], [-3.87, 2.3, 34.54], [-1.54, 0.94, 34.23], [-5.0, 0.93, 32.45], [-2.65, 2.34, 32.06], [-0.97, 0.94, 30.31], [-3.76, 0.82, 30.06], [-5.53, 2.3, 40.76], [-8.25, 2.31, 40.47], [-6.68, 3.68, 38.77], [-9.4, 3.68, 38.46], [-7.79, 2.31, 36.65], [-0.39, 2.3, 36.3], [-8.93, 3.68, 34.55], [-6.59, 2.31, 34.22], [-0.02, 2.31, 32.46], [-7.72, 3.67, 32.08], [-6.03, 2.29, 30.37], [-8.86, 2.37, 30.12], [-0.47, 6.42, 40.76], [-3.19, 6.43, 40.47], [-1.62, 7.8, 38.77], [-4.34, 7.8, 38.46], [-2.73, 6.43, 36.65], [-5.45, 6.43, 36.3], [-3.87, 7.8, 34.55], [-1.54, 6.41, 34.24], [-5.03, 6.42, 32.43], [-2.62, 7.81, 32.11], [-0.94, 6.53, 30.25], [-3.91, 6.42, 30.1], [-5.53, 7.8, 40.76], [-8.25, 7.8, 40.47], [-6.68, 0.93, 38.77], [-9.4, 0.93, 38.46], [-7.79, 7.8, 36.65], [-0.39, 7.8, 36.3], [-8.92, 0.93, 34.56], [-6.6, 7.8, 34.22], [-10.08, 7.81, 32.52], [-7.69, 0.95, 32.09], [-6.11, 7.79, 30.27], [-8.81, 7.86, 30.16]], "relaxed_positions_A": [[-5.07, 2.52, 7.24], [-5.07, 2.3, 8.82], [-3.81, 0.96, 9.0], [-1.26, 0.95, 9.02], [-2.52, 3.68, 9.18], [-2.53, 5.26, 9.54], [-2.54, 1.07, 10.24], [-2.55, 7.72, 10.7], [-1.25, 5.26, 10.79], [-3.85, 5.24, 10.74], [-5.07, 6.59, 10.92], [-5.06, 1.47, 11.59], [-5.05, 6.76, 12.54], [-5.06, 1.72, 13.19], [-3.79, 3.01, 13.25], [-1.27, 3.02, 13.26], [-2.53, 0.5, 13.54], [-2.53, 7.13, 13.82], [-2.53, 3.01, 14.54], [-2.53, 4.62, 14.83], [-1.26, 7.11, 15.11], [-3.79, 7.11, 15.11], [-5.06, 5.82, 15.13], [-5.06, 2.7, 15.74], [-5.06, 5.54, 16.75], [-5.06, 2.42, 17.36], [-3.79, 1.13, 17.37], [-1.26, 1.13, 17.37], [-2.53, 3.62, 17.66], [-2.53, 5.24, 17.95], [-2.53, 1.11, 18.66], [-2.53, 7.74, 18.95], [-1.26, 5.25, 19.24], [-3.79, 5.25, 19.24], [-5.06, 6.54, 19.25], [-5.06, 1.42, 19.86], [-5.06, 6.83, 20.87], [-5.06, 1.7, 21.48], [-3.79, 2.99, 21.5], [-1.26, 2.99, 21.5], [-2.53, 0.5, 21.78], [-2.53, 7.13, 22.07], [-2.53, 3.01, 22.79], [-2.5, 4.6, 23.11], [-1.26, 7.14, 23.35], [-3.79, 7.17, 23.34], [-5.04, 5.86, 23.49], [-4.92, 2.76, 24.15], [-4.98, 5.7, 25.1], [-4.5, 2.47, 25.69], [-2.93, 1.57, 25.35], [-1.19, 8.24, 26.03], [-2.35, 4.1, 26.4], [-2.38, 5.4, 27.36], [-2.31, 2.15, 28.63], [-2.74, 7.34, 29.15], [-1.13, 5.08, 28.68], [-3.68, 4.99, 28.55], [-4.9, 7.77, 26.84], [-5.02, 8.41, 28.52], [-0.02, 2.52, 7.24], [-0.01, 2.3, 8.82], [-8.87, 0.96, 9.0], [-6.32, 0.95, 9.02], [-7.58, 3.68, 9.18], [-7.59, 5.26, 9.54], [-7.6, 1.07, 10.24], [-7.61, 7.72, 10.7], [-6.31, 5.26, 10.79], [-8.91, 5.24, 10.74], [-0.01, 6.59, 10.92], [-0.0, 1.47, 11.59], [-10.11, 6.76, 12.54], [-0.0, 1.72, 13.19], [-8.85, 3.01, 13.25], [-6.33, 3.02, 13.26], [-7.59, 0.5, 13.54], [-7.59, 7.13, 13.82], [-7.59, 3.01, 14.54], [-7.59, 4.62, 14.83], [-6.32, 7.11, 15.11], [-8.85, 7.11, 15.11], [0.0, 5.82, 15.13], [0.0, 2.7, 15.74], [0.0, 5.54, 16.75], [0.0, 2.42, 17.36], [-8.85, 1.13, 17.37], [-6.32, 1.13, 17.37], [-7.59, 3.62, 17.66], [-7.59, 5.24, 17.95], [-7.59, 1.11, 18.66], [-7.59, 7.74, 18.95], [-6.32, 5.25, 19.24], [-8.85, 5.25, 19.24], [0.0, 6.54, 19.25], [0.0, 1.42, 19.86], [0.0, 6.83, 20.87], [0.0, 1.7, 21.48], [-8.85, 2.99, 21.5], [-6.32, 2.99, 21.5], [-7.59, 0.5, 21.78], [-7.59, 7.13, 22.07], [-7.59, 3.01, 22.79], [-7.61, 4.59, 23.12], [-6.34, 7.13, 23.37], [-8.86, 7.15, 23.34], [-10.12, 5.86, 23.44], [-0.55, 2.09, 24.3], [-10.09, 5.66, 25.05], [-1.2, 1.86, 25.76], [-8.74, 0.49, 26.33], [-5.49, 0.98, 25.94], [-7.13, 3.83, 26.33], [-7.21, 5.31, 27.02], [-7.38, 2.16, 28.37], [-7.47, 7.64, 28.88], [-6.12, 5.17, 28.36], [-8.7, 5.22, 28.06], [-9.8, 7.57, 26.66], [-0.24, 7.89, 28.84], [-0.47, 3.63, 40.78], [-3.19, 3.63, 40.5], [-1.62, 5.01, 38.79], [-4.34, 5.0, 38.49], [-2.73, 3.63, 36.68], [-5.45, 3.63, 36.32], [-3.9, 5.0, 34.55], [-1.56, 3.63, 34.24], [-4.98, 3.64, 32.47], [-2.65, 4.97, 32.05], [-1.08, 3.7, 30.38], [-3.91, 3.5, 30.01], [-5.53, 5.0, 40.78], [-8.25, 5.01, 40.5], [-6.68, 6.38, 38.79], [-9.4, 6.38, 38.49], [-7.79, 5.0, 36.68], [-0.39, 5.0, 36.32], [-8.92, 6.38, 34.57], [-6.64, 5.0, 34.26], [-10.08, 5.02, 32.44], [-7.7, 6.35, 32.07], [-6.23, 4.96, 30.37], [-8.9, 4.96, 29.95], [-0.47, 0.88, 40.78], [-3.19, 0.88, 40.5], [-1.62, 2.26, 38.79], [-4.34, 2.26, 38.49], [-2.73, 0.88, 36.68], [-5.45, 0.88, 36.32], [-3.89, 2.25, 34.57], [-1.55, 0.88, 34.26], [-4.97, 0.86, 32.47], [-2.65, 2.25, 32.09], [-0.99, 0.91, 30.46], [-3.74, 0.74, 30.07], [-5.53, 2.25, 40.78], [-8.25, 2.26, 40.5], [-6.68, 3.63, 38.79], [-9.4, 3.63, 38.49], [-7.79, 2.26, 36.68], [-0.39, 2.26, 36.32], [-8.94, 3.63, 34.58], [-6.6, 2.26, 34.23], [0.02, 2.25, 32.5], [-7.73, 3.62, 32.11], [-6.08, 2.24, 30.44], [-8.9, 2.33, 30.14], [-0.47, 6.37, 40.78], [-3.19, 6.38, 40.5], [-1.62, 7.75, 38.79], [-4.34, 7.75, 38.49], [-2.73, 6.38, 36.68], [-5.45, 6.38, 36.32], [-3.86, 7.74, 34.56], [-1.56, 6.35, 34.27], [-5.07, 6.38, 32.5], [-2.61, 7.74, 32.14], [-1.04, 6.52, 30.22], [-3.91, 6.23, 30.24], [-5.53, 7.75, 40.78], [-8.25, 7.75, 40.5], [-6.68, 0.88, 38.79], [-9.4, 0.88, 38.49], [-7.79, 7.75, 36.68], [-0.39, 7.75, 36.32], [-8.93, 0.88, 34.58], [-6.61, 7.76, 34.25], [-10.09, 7.75, 32.54], [-7.68, 0.89, 32.1], [-6.09, 7.76, 30.23], [-8.85, 7.8, 30.18]], "largest_force_eV_per_A": 0.194}, "notes_on_the_results": {"warnings": ["The joined cell has rearranged, moving an atom of Se in SeO₂ by 2.0 Å, and another search could end elsewhere.", "The crystals have begun to react or mix, and the values include that. These atoms have lost at least half of their shortest bonds to their own crystal, and are bonded to the other: 2 Se of SeO₂ (from O to Re) and 7 O of SeO₂ (from Se to Re)."]}, "run_times": ["structure search with the learned potential PET-MAD and D3 (192 atoms): 914 s on 16 vCPUs (AMD EPYC).", "r²SCAN+rVV10 potentials and edges of a bulk crystal in our DFT code (24 atoms): 6 s on 16 vCPUs (AMD EPYC).", "HSE06 band edges of a bulk crystal in our DFT code (24 atoms): 14 s on 16 vCPUs (AMD EPYC).", "r²SCAN+rVV10 relaxation of a slab in our DFT code, 3 runs (72 to 192 atoms): 126 to 1,495 s each on 16 vCPUs (AMD EPYC, Intel Xeon).", "r²SCAN+rVV10 single point of a slab in our DFT code (192 atoms): 330 s on 60 vCPUs (AMD EPYC).", "r²SCAN+rVV10 single point of a slab in our DFT code, 2 runs (72 to 120 atoms): 69 to 175 s each on 16 vCPUs (AMD EPYC)."]}